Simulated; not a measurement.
{"material": "I-42d AgInSe₂(110) on Fm-3m SrCl₂(110)", "family": "junctions of semiconductors and insulators", "design": {"substrate": "SrCl2", "film": "AgInSe2", "fit": 1}, "method": "One abrupt interface between two stoichiometric slabs in vacuum, at 0 K, with the film strained to the substrate. Indices are on the axes of each space group's standard setting. Each crystal was relaxed beforehand in r²SCAN+rVV10 in VASP. The learned potential PET-MAD ranked its faces and endings, and with D3 chose the arrangement, and but for magnetic metals and some other magnets set the film's thinning and inner displacements and each slab's far face, which DFT holds as they are. r²SCAN+rVV10 in our DFT code (PAW, 480 eV, dipole correction) relaxed up to 6 Å on each side of the interface, and the same atoms of each slab alone, for up to three pairs of endings. The values are those of the pair with the highest work of separation less the cost of its two cuts, which is the potential's less what the bare slabs gain in DFT. Band edges are those of the unstrained bulk crystals in HSE06, plus any spin–orbit shift from r²SCAN in VASP, lined up by the atoms' potentials in each slab's middle, and followed to the interface along any field there.", "check_against_measurements": {"summary": "The valence offsets were compared with published measurements on 103 pairs, whatever face was measured, and the conduction offsets on 40, many of them derived from measured gaps. They were 0.91 and 0.93 eV off (root mean square). Half of the valence offsets were within 0.38 eV, but 19 missed by over 1 eV, and the worst by 3.9 eV. Sorted afterwards, those with a face that is said to be made neutral by a partly filled plane, or with a warning of a field, did no better than predicting no change, and those with a gap of over 6 eV were about 1.2 eV off. The work and the dipole are unchecked. About a fifth of the library was added after this comparison: most of its magnets, ordered alloys and semimetals, every crystal of over 24 atoms, and those with Pr, Nd or a noble gas.", "properties": {"valence offset": {"bar": "missed, with a mean error in a change of 0.92 eV, against a bar of 0.35 and 1.76 for predicting no change", "least_change_taken_as_resolved": "0.95 eV"}, "conduction offset": {"bar": "missed, with a mean error in a change of 0.70 eV, against a bar of 0.35 and 1.42 for predicting no change", "least_change_taken_as_resolved": "0.95 eV"}}}, "known_limit": "Our DFT code often warns that a k-mesh, which is shifted off Γ, lacks the crystal's symmetry. For 107 bulk crystals with that warning, the HSE06 gaps were within 0.1 eV of VASP's. Its effect on the slabs is untested.", "warnings": ["Nothing tests how far the two crystals would react in time, or whether this interface could be grown. Other faces, endings or oxygen contents can give very different values."], "caution": "Some of these results are doubtful; see the notes after them.", "substrate": {"formula": "SrCl2", "space_group": "Fm-3m", "lattice_lengths_A": [6.962, 6.962, 6.962], "face": "(110)", "cells_in_the_ending": 1, "outer_planes_before_relaxing": "SrCl₂, SrCl₂ at 2.5 Å", "on_the_relaxed_bare_face": "each element's outermost atom lies at a depth of 0.0 Å for Cl and 0.3 Å for Sr", "hse06_gap_eV": 6.65, "r2scan_rvv10_gap_without_spin_orbit_coupling_eV": 5.85, "spin_orbit_coupling_included": true, "bare_ionisation_energy_eV": 7.22, "bare_electron_affinity_eV": 0.57}, "film": {"formula": "AgInSe2", "space_group": "I-42d", "lattice_lengths_A": [6.128, 6.128, 11.779], "face": "(110)", "cells_in_the_ending": 1, "outer_planes_before_relaxing": "AgInSe₂, AgInSe₂ at 2.2 Å", "on_the_relaxed_bare_face": "each element's outermost atom lies at a depth of 0.0 Å for Se, 1.1 Å for In and 1.2 Å for Ag", "note": "The lattice lengths are the unstrained crystal's, and the bare levels the strained film's.", "hse06_gap_eV": 0.88, "r2scan_rvv10_gap_without_spin_orbit_coupling_eV": 0.36, "spin_orbit_coupling_included": true, "bare_ionisation_energy_eV": 5.92, "bare_electron_affinity_eV": 5.04}, "fit": "2 cells of AgInSe₂(110) on 3 of SrCl₂(110), with [1-10] along [1-1-2], in 102.8 Å² and 160 atoms; the film is strained by +2.4% and −1.6% in the plane and −0.8% along its normal", "values": {"valence_offset_eV": 2.61, "conduction_offset_eV": -3.16, "work_of_separation_J_per_m2": 0.37, "shortest_distance_across_A": 2.47, "interface_dipole_eV": 1.31, "alignment": "straddling (type I), with the lower conduction edge in AgInSe₂ and the higher valence edge in AgInSe₂"}, "standard_errors": {}, "definitions": {"valence_offset_eV": "The film's valence edge less the substrate's.", "conduction_offset_eV": "The film's conduction edge less the substrate's.", "work_of_separation_J_per_m2": "The energy to part the interface into two relaxed slabs, with the film still strained.", "shortest_distance_across_A": "The shortest distance between an atom of the substrate and one of the film.", "interface_dipole_eV": "How far joining raises the film's levels against the substrate's, from where a common vacuum level puts them."}, "search": ["the learned potential PET-MAD, with D3's dispersion, relaxed 32 placings, and has a work of separation of 0.35 J/m² for this one", "SrCl₂ ends, before relaxing and in one cell of its face, in SrCl₂, SrCl₂ at 2.5 Å", "AgInSe₂ ends, before relaxing and in one cell of its face, in AgInSe₂, AgInSe₂ at 2.2 Å"], "other_endings": [], "bonding": "shortest distance across 2.47 Å (In–Cl, the film's atom first); contacts within 1.17 times their covalent radii and 0.7 Å of both atoms' shortest: In–Cl 1.9 per nm² at 2.47–2.67 Å, Se–Sr 3.9 per nm² at 3.19–3.42 Å, Ag–Sr 1.9 per nm² at 3.67–3.81 Å", "structure": {"cell_A": [[4.923, 6.962, 0.0], [-9.846, 6.962, 0.0], [0.0, 0.0, 56.0]], "symbols": "Sr Cl Cl Sr Cl Cl Sr Cl Cl Sr Cl Cl Sr Cl Cl Sr Cl Cl Sr Cl Cl Sr Cl Cl Sr Cl Cl Sr Cl Cl Sr Cl Cl Sr Cl Cl Sr Cl Cl Sr Cl Cl Sr Cl Cl Sr Cl Cl Sr Cl Cl Sr Cl Cl Sr Cl Cl Sr Cl Cl Sr Cl Cl Sr Cl Cl Sr Cl Cl Sr Cl Cl Se Ag In Se Se Ag In Se Se Ag In Se Se Ag In Se Se Ag In Se Se Ag In Se Se Ag In Se Se Ag In Se Se Ag In Se Se Ag In Se Se Ag In Se Se Ag In Se Se Ag In Se Se Ag In Se Se Ag In Se Se Ag In Se Se Ag In Se Se Ag In Se Se Ag In Se Se Ag In Se Se Ag In Se Se Ag In Se", "substrate_atoms": 72, "positions_from_the_learned_potential_A": [[-2.47, 10.45, 7.29], [-4.93, 12.14, 6.98], [-4.92, 8.75, 6.98], [-4.92, 6.96, 9.4], [-2.46, 8.68, 9.55], [-7.38, 5.25, 9.56], [-2.46, 10.44, 11.98], [-4.92, 12.18, 11.98], [-4.92, 8.7, 11.98], [-4.92, 6.96, 14.44], [-2.46, 8.7, 14.44], [-7.38, 5.22, 14.44], [-2.46, 10.44, 16.9], [-4.92, 12.18, 16.9], [-4.92, 8.7, 16.9], [-4.92, 6.96, 19.36], [-2.46, 8.7, 19.36], [-2.46, 12.18, 19.36], [-2.55, 10.58, 21.97], [-5.04, 12.32, 22.1], [-4.89, 8.81, 21.66], [-4.95, 7.1, 24.07], [-2.7, 8.98, 24.39], [-7.3, 5.44, 24.63], [2.46, 3.48, 7.29], [-0.0, 5.18, 6.98], [-0.0, 1.79, 6.98], [0.0, 0.0, 9.4], [-7.38, 8.68, 9.55], [2.46, 5.25, 9.56], [2.46, 3.48, 11.98], [0.0, 5.22, 11.98], [-0.0, 1.74, 11.98], [0.0, 0.0, 14.44], [-7.38, 8.7, 14.44], [2.46, 5.22, 14.44], [2.46, 3.48, 16.9], [0.0, 5.22, 16.9], [0.0, 1.74, 16.9], [0.0, 0.0, 19.36], [-7.38, 8.7, 19.36], [2.46, 5.22, 19.36], [-7.36, 10.45, 21.73], [0.28, 5.38, 21.88], [0.03, 1.83, 21.81], [-9.55, 7.27, 24.38], [-7.18, 9.01, 24.2], [0.13, 4.62, 25.34], [-2.47, 3.48, 7.29], [-4.93, 5.18, 6.98], [-0.0, 8.75, 6.98], [0.0, 6.96, 9.4], [2.46, 8.68, 9.55], [-2.46, 5.25, 9.56], [-2.46, 3.48, 11.98], [-4.92, 5.22, 11.98], [0.0, 8.7, 11.98], [-0.0, 6.96, 14.44], [-2.46, 1.74, 14.44], [-2.46, 5.22, 14.44], [-2.46, 3.48, 16.9], [-4.92, 5.22, 16.9], [0.0, 8.7, 16.9], [-0.0, 6.96, 19.36], [-2.46, 1.74, 19.36], [-2.46, 5.22, 19.36], [-2.45, 3.47, 21.86], [-5.11, 5.3, 21.78], [-0.07, 8.87, 21.81], [-0.23, 7.29, 24.22], [2.49, 8.4, 24.3], [-2.5, 5.69, 23.62], [-6.01, 12.0, 49.02], [1.8, 4.04, 47.84], [-3.23, 7.24, 47.89], [-8.41, 8.43, 48.48], [-4.78, 8.64, 46.38], [-2.69, 4.41, 46.66], [0.22, 7.63, 46.37], [-0.03, 5.04, 46.29], [-8.47, 8.48, 44.26], [-3.58, 7.62, 44.24], [1.29, 4.12, 44.24], [-6.09, 11.94, 44.24], [0.09, 4.98, 42.11], [0.09, 7.62, 42.09], [-2.37, 4.14, 42.09], [-4.81, 8.5, 42.07], [-6.04, 11.98, 39.96], [1.32, 4.14, 39.94], [-3.6, 7.62, 39.94], [-8.52, 8.47, 39.92], [-4.83, 8.47, 37.81], [-2.37, 4.14, 37.79], [0.09, 7.62, 37.79], [0.11, 5.02, 37.77], [-8.5, 8.5, 35.66], [-3.6, 7.62, 35.64], [1.32, 4.14, 35.64], [-6.06, 11.95, 35.62], [0.09, 4.98, 33.51], [0.09, 7.62, 33.49], [-2.37, 4.14, 33.49], [-4.81, 8.5, 33.47], [-6.04, 12.01, 31.35], [1.34, 4.14, 31.37], [-3.62, 7.63, 31.34], [-8.48, 8.46, 31.35], [-4.9, 8.56, 29.24], [-2.54, 4.42, 28.79], [0.17, 7.47, 29.37], [0.1, 4.9, 29.19], [-8.76, 8.41, 27.3], [3.63, 6.94, 27.83], [1.59, 4.01, 27.2], [-5.92, 11.77, 26.53], [-3.55, 5.04, 49.02], [-5.58, 4.04, 47.84], [4.16, 7.24, 47.89], [-1.03, 8.43, 48.48], [-2.32, 1.68, 46.38], [-5.15, 11.37, 46.66], [-7.17, 7.63, 46.37], [-2.49, 12.0, 46.29], [-1.09, 8.48, 44.26], [3.8, 7.62, 44.24], [-1.17, 11.08, 44.24], [-3.62, 4.98, 44.24], [-2.37, 11.95, 42.11], [-7.29, 7.62, 42.09], [-4.83, 11.1, 42.09], [2.58, 8.5, 42.07], [-3.58, 5.02, 39.96], [-1.14, 11.1, 39.94], [3.78, 7.62, 39.94], [-1.14, 8.47, 39.92], [2.55, 8.47, 37.81], [-4.83, 11.1, 37.79], [-7.29, 7.62, 37.79], [-2.35, 11.98, 37.77], [-1.12, 8.5, 35.66], [3.78, 7.62, 35.64], [-1.14, 11.1, 35.64], [-3.6, 4.99, 35.62], [-2.37, 11.95, 33.51], [-7.29, 7.62, 33.49], [-4.83, 11.1, 33.49], [2.58, 8.5, 33.47], [-3.5, 5.03, 31.27], [-1.05, 11.13, 31.37], [3.83, 7.67, 31.36], [-1.16, 8.48, 31.36], [2.49, 8.64, 29.33], [-5.17, 11.27, 28.98], [-7.29, 7.53, 29.22], [-2.52, 11.88, 29.28], [-1.04, 8.33, 27.24], [-3.36, 7.12, 27.72], [-0.89, 10.89, 27.59], [-3.77, 4.89, 26.52]], "relaxed_positions_A": [[-2.47, 10.45, 7.29], [-4.93, 12.14, 6.98], [-4.92, 8.75, 6.98], [-4.92, 6.96, 9.4], [-2.46, 8.68, 9.55], [-7.38, 5.25, 9.56], [-2.46, 10.44, 11.98], [-4.92, 12.18, 11.98], [-4.92, 8.7, 11.98], [-4.92, 6.96, 14.44], [-2.46, 8.7, 14.44], [-7.38, 5.22, 14.44], [-2.46, 10.44, 16.9], [-4.92, 12.18, 16.9], [-4.92, 8.7, 16.9], [-4.92, 6.96, 19.36], [-2.46, 8.7, 19.36], [-2.46, 12.18, 19.36], [-2.56, 10.44, 21.79], [-4.94, 12.28, 22.17], [-4.92, 8.76, 21.67], [-4.89, 7.1, 24.2], [-2.71, 9.08, 24.31], [-7.21, 5.43, 25.2], [2.46, 3.48, 7.29], [-0.0, 5.18, 6.98], [-0.0, 1.79, 6.98], [0.0, 0.0, 9.4], [-7.38, 8.68, 9.55], [2.46, 5.25, 9.56], [2.46, 3.48, 11.98], [0.0, 5.22, 11.98], [0.0, 1.74, 11.98], [0.0, 0.0, 14.44], [-7.38, 8.7, 14.44], [2.46, 5.22, 14.44], [2.46, 3.48, 16.9], [0.0, 5.22, 16.9], [0.0, 1.74, 16.9], [0.0, 0.0, 19.36], [-7.38, 8.7, 19.36], [2.46, 5.22, 19.36], [-7.34, 10.44, 21.76], [0.32, 5.37, 21.87], [0.05, 1.79, 21.82], [-9.58, 7.24, 24.47], [-7.19, 8.89, 24.18], [0.1, 4.59, 25.26], [-2.47, 3.48, 7.29], [-4.93, 5.18, 6.98], [-0.0, 8.75, 6.98], [0.0, 6.96, 9.4], [2.46, 8.68, 9.55], [-2.46, 5.25, 9.56], [-2.46, 3.48, 11.98], [-4.92, 5.22, 11.98], [0.0, 8.7, 11.98], [0.0, 6.96, 14.44], [-2.46, 1.74, 14.44], [-2.46, 5.22, 14.44], [-2.46, 3.48, 16.9], [-4.92, 5.22, 16.9], [0.0, 8.7, 16.9], [0.0, 6.96, 19.36], [-2.46, 1.74, 19.36], [-2.46, 5.22, 19.36], [-2.39, 3.44, 21.89], [-5.3, 5.34, 21.91], [-0.03, 8.87, 21.78], [-0.23, 7.31, 24.24], [2.5, 8.4, 24.29], [-2.49, 5.81, 23.41], [-6.02, 12.04, 49.0], [1.79, 4.08, 47.81], [-3.23, 7.27, 47.86], [-8.42, 8.46, 48.46], [-4.78, 8.68, 46.36], [-2.69, 4.44, 46.63], [0.21, 7.67, 46.35], [-0.03, 5.07, 46.27], [-8.48, 8.52, 44.24], [-3.59, 7.66, 44.22], [1.28, 4.15, 44.22], [-6.09, 11.98, 44.22], [0.09, 5.02, 42.09], [0.09, 7.65, 42.07], [-2.37, 4.18, 42.07], [-4.81, 8.53, 42.05], [-6.04, 12.01, 39.94], [1.32, 4.18, 39.92], [-3.61, 7.65, 39.92], [-8.53, 8.5, 39.9], [-4.84, 8.5, 37.79], [-2.37, 4.17, 37.77], [0.09, 7.66, 37.77], [0.11, 5.05, 37.75], [-8.51, 8.53, 35.64], [-3.61, 7.66, 35.62], [1.32, 4.17, 35.62], [-6.07, 11.98, 35.6], [0.09, 5.02, 33.49], [0.09, 7.65, 33.47], [-2.37, 4.18, 33.47], [-4.81, 8.53, 33.45], [-6.03, 12.04, 31.31], [1.34, 4.18, 31.33], [-3.63, 7.67, 31.31], [-8.5, 8.51, 31.33], [-4.91, 8.6, 29.21], [-2.5, 4.46, 28.8], [0.13, 7.63, 29.26], [0.1, 5.03, 29.16], [-8.78, 8.47, 27.31], [3.69, 6.98, 27.81], [1.54, 4.07, 27.2], [-5.97, 11.8, 26.51], [-3.56, 5.08, 49.0], [-5.59, 4.08, 47.81], [4.15, 7.27, 47.86], [-1.03, 8.46, 48.46], [-2.32, 1.72, 46.36], [-5.15, 11.41, 46.63], [-7.17, 7.67, 46.35], [-2.49, 12.03, 46.27], [-1.09, 8.52, 44.24], [3.79, 7.66, 44.22], [-1.18, 11.12, 44.22], [-3.63, 5.01, 44.22], [-2.38, 11.98, 42.09], [-7.3, 7.65, 42.07], [-4.84, 11.14, 42.07], [2.57, 8.53, 42.05], [-3.58, 5.05, 39.94], [-1.14, 11.14, 39.92], [3.78, 7.65, 39.92], [-1.15, 8.5, 39.9], [2.55, 8.5, 37.79], [-4.84, 11.14, 37.77], [-7.3, 7.66, 37.77], [-2.35, 12.02, 37.75], [-1.12, 8.53, 35.64], [3.78, 7.66, 35.62], [-1.14, 11.13, 35.62], [-3.61, 5.02, 35.6], [-2.38, 11.98, 33.49], [-7.3, 7.65, 33.47], [-4.84, 11.14, 33.47], [2.57, 8.53, 33.45], [-3.5, 5.06, 31.26], [-1.04, 11.16, 31.35], [3.81, 7.7, 31.33], [-1.17, 8.52, 31.33], [2.5, 8.68, 29.29], [-5.09, 11.35, 28.93], [-7.3, 7.56, 29.22], [-2.47, 11.92, 29.23], [-1.11, 8.47, 27.14], [-3.37, 7.15, 27.69], [-1.09, 11.11, 27.22], [-3.7, 4.91, 26.53]], "largest_force_eV_per_A": 0.049}, "notes_on_the_results": {"warnings": ["The joined cell has rearranged, moving an atom of Cl in SrCl₂ by 2.6 Å, and another search could end elsewhere.", "The crystals have begun to react or mix, and the values include that. These atoms have lost at least half of their shortest bonds to their own crystal, and are bonded to the other: 1 Cl of SrCl₂ (from Sr to In)."]}, "run_times": ["structure search with the learned potential PET-MAD and D3 (160 atoms): 455 s on 16 vCPUs (AMD EPYC).", "r²SCAN+rVV10 potentials and edges of a bulk crystal in our DFT code, 2 runs (3 to 8 atoms): 4 to 7 s each on 16 vCPUs (AMD EPYC).", "HSE06 band edges of a bulk crystal in our DFT code, 2 runs (3 to 8 atoms): 5 to 14 s each on 16 vCPUs (AMD EPYC).", "r²SCAN+rVV10 relaxation of a slab in our DFT code, 3 runs (72 to 160 atoms): 41 to 630 s each on 16 vCPUs (Intel Xeon).", "r²SCAN+rVV10 single point of a slab in our DFT code, 3 runs (72 to 160 atoms): 56 to 436 s each on 16 vCPUs (Intel Xeon)."]}